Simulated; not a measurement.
{"series": "Adsorption of the compounds MF4 on bare Cu₂O(111)", "what_changes": "the central atom M", "about": "These values are gathered from the members' own records, and the series may have further members that aren't given here. A pair of members is compared in the methods that have both. The methods disagree on it if two put it in opposite orders, each by more than any stated margin, and it's otherwise too close to tell if one is within that margin. Signs are counted likewise. A percentage is null where the mean size is within the margin. Agreement between methods doesn't show that they're right.", "quantities": [{"quantity": "adsorption energy, in eV", "methods_and_checks": ["Plane-wave PAW DFT, with one adsorbate in a periodic slab's cell. A learned potential proposed the poses, r²SCAN+rVV10 relaxed the best, and the other functionals took its lowest structure, which they relaxed again on metals and left as it was elsewhere, so another form may be lower in them. Each value is for the lowest structure found in which the adsorbate stays whole, counted from the clean slab and the free adsorbate, and is negative for binding. A member that reacted in every start, or in effect in its lowest structure, is missing. Reactions weren't searched for and no barrier was calculated, so a member with no remark on a lower product may be only metastable too. Members can also differ in their cell, as each one's coverage shows, and unlike surfaces in their slab's thickness and in how fully they're ended."], "members": [{"member": "CF4", "note": "0.8 per nm²; no bond to the surface; counted from a metastable form of the clean slab; its class is unchecked against measurements", "r²SCAN+rVV10": -0.28, "rev-vdW-DF2": -0.14, "RPBE-D3": -0.16, "HSE06-D3": -0.19, "ωB97M-V": -0.24}, {"member": "SiF4", "note": "0.8 per nm²; Si bonded to the surface's O at 1.69 Å; counted from a metastable form of the clean slab; its class is unchecked against measurements; its own record has a doubt", "r²SCAN+rVV10": -0.92, "rev-vdW-DF2": -0.61, "RPBE-D3": -0.53, "HSE06-D3": -1.08, "ωB97M-V": -1.33}, {"member": "HfF4", "note": "0.8 per nm²; Hf bonded to the surface's O at 2.06 Å; counted from a metastable form of the clean slab; its class is unchecked against measurements; its own record has a doubt", "r²SCAN+rVV10": -2.31, "rev-vdW-DF2": -1.84, "RPBE-D3": -1.61, "HSE06-D3": -2.45, "ωB97M-V": -2.65}], "agreement": {"margin": 0.05, "all methods": {"on_each_member's_sign": {"agree": 3, "disagree": 0}, "on_each_pair's_order": {"agree": 3, "disagree": 0}}, "rev-vdW-DF2 against r²SCAN+rVV10": {"on_each_member's_sign": {"agree": 3, "disagree": 0}, "on_each_pair's_order": {"agree": 3, "disagree": 0}, "mean_difference": 0.307, "mean_absolute_difference_as_percent_of_the_mean_size": 26.2, "mean_absolute_difference_in_changes_between_members_as_percent_of_their_mean_size": 16.3}, "RPBE-D3 against r²SCAN+rVV10": {"on_each_member's_sign": {"agree": 3, "disagree": 0}, "on_each_pair's_order": {"agree": 3, "disagree": 0}, "mean_difference": 0.403, "mean_absolute_difference_as_percent_of_the_mean_size": 34.5, "mean_absolute_difference_in_changes_between_members_as_percent_of_their_mean_size": 28.6}, "HSE06-D3 against r²SCAN+rVV10": {"on_each_member's_sign": {"agree": 3, "disagree": 0}, "on_each_pair's_order": {"agree": 3, "disagree": 0}, "mean_difference": -0.07, "mean_absolute_difference_as_percent_of_the_mean_size": 11.1, "mean_absolute_difference_in_changes_between_members_as_percent_of_their_mean_size": 12.3}, "ωB97M-V against r²SCAN+rVV10": {"on_each_member's_sign": {"agree": 3, "disagree": 0}, "on_each_pair's_order": {"agree": 3, "disagree": 0}, "mean_difference": -0.237, "mean_absolute_difference_as_percent_of_the_mean_size": 22.5, "mean_absolute_difference_in_changes_between_members_as_percent_of_their_mean_size": 22.2}}}]}